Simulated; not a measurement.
{"material": "Fm-3m MgO(100) on P4₂/mnm MnF₂(110)", "family": "junctions of semiconductors and insulators", "design": {"substrate": "MnF2", "film": "MgO", "fit": 1}, "method": "One abrupt interface between two stoichiometric slabs in vacuum, at 0 K, with the film strained to the substrate. Indices are on the axes of each space group's standard setting. Each crystal was relaxed beforehand in r²SCAN+rVV10 in VASP. The learned potential PET-MAD ranked its faces and endings, and with D3 chose the arrangement, and but for magnetic metals and some other magnets set the film's thinning and inner displacements and each slab's far face, which DFT holds as they are. r²SCAN+rVV10 in our DFT code (PAW, 480 eV, dipole correction) relaxed up to 6 Å on each side of the interface, and the same atoms of each slab alone, for up to three pairs of endings. The values are those of the pair with the highest work of separation less the cost of its two cuts, which is the potential's less what the bare slabs gain in DFT. Band edges are those of the unstrained bulk crystals in HSE06, plus any spin–orbit shift from r²SCAN in VASP, lined up by the atoms' potentials in each slab's middle, and followed to the interface along any field there.", "check_against_measurements": {"summary": "The valence offsets were compared with published measurements on 103 pairs, whatever face was measured, and the conduction offsets on 40, many of them derived from measured gaps. They were 0.91 and 0.93 eV off (root mean square). Half of the valence offsets were within 0.38 eV, but 19 missed by over 1 eV, and the worst by 3.9 eV. Sorted afterwards, those with a face that is said to be made neutral by a partly filled plane, or with a warning of a field, did no better than predicting no change, and those with a gap of over 6 eV were about 1.2 eV off. The work and the dipole are unchecked. About a fifth of the library was added after this comparison: most of its magnets, ordered alloys and semimetals, every crystal of over 24 atoms, and those with Pr, Nd or a noble gas.", "properties": {"valence offset": {"bar": "missed, with a mean error in a change of 0.92 eV, against a bar of 0.35 and 1.76 for predicting no change", "least_change_taken_as_resolved": "0.95 eV"}, "conduction offset": {"bar": "missed, with a mean error in a change of 0.70 eV, against a bar of 0.35 and 1.42 for predicting no change", "least_change_taken_as_resolved": "0.95 eV"}}}, "known_limit": "Our DFT code often warns that a k-mesh, which is shifted off Γ, lacks the crystal's symmetry. For 107 bulk crystals with that warning, the HSE06 gaps were within 0.1 eV of VASP's. Its effect on the slabs is untested.", "warnings": ["HSE06 can miss a magnet's gap by over 1 eV. It makes those of iron(III)'s and chromium(III)'s oxides too wide, and those of manganese(II)'s compounds too narrow.", "Nothing tests how far the two crystals would react in time, or whether this interface could be grown. Other faces, endings or oxygen contents can give very different values."], "substrate": {"formula": "MnF2", "space_group": "P4_2/mnm", "lattice_lengths_A": [4.835, 4.835, 3.29], "face": "(110)", "cells_in_the_ending": 1, "outer_planes_before_relaxing": "F, Mn₂F₂ at 1.3 Å, F at 2.7 Å", "on_the_relaxed_bare_face": "each element's outermost atom lies at a depth of 0.0 Å for F and 1.2 Å for Mn", "space_group_note": "The group is that without the spins. The cell was relaxed in a magnetic order of lower symmetry.", "hse06_gap_eV": 4.82, "r2scan_rvv10_gap_without_spin_orbit_coupling_eV": 2.88, "spin_orbit_coupling_included": false, "bare_ionisation_energy_eV": 7.57, "bare_electron_affinity_eV": 2.75}, "film": {"formula": "MgO", "space_group": "Fm-3m", "lattice_lengths_A": [4.185, 4.185, 4.185], "face": "(100)", "cells_in_the_ending": 1, "outer_planes_before_relaxing": "MgO, MgO at 2.1 Å", "on_the_relaxed_bare_face": "each element's outermost atom lies at a depth of 0.0 Å for O and 0.0 Å for Mg", "note": "The lattice lengths are the unstrained crystal's, and the bare levels the strained film's.", "hse06_gap_eV": 6.69, "r2scan_rvv10_gap_without_spin_orbit_coupling_eV": 5.78, "spin_orbit_coupling_included": false, "bare_ionisation_energy_eV": 6.35, "bare_electron_affinity_eV": -0.35}, "fit": "5 cells of MgO(100) on 2 of MnF₂(110), with [031] along [001], in 45.0 Å² and 162 atoms; the film is strained by +3.4% and −0.6% in the plane and −0.5% along its normal", "values": {"valence_offset_eV": -0.38, "conduction_offset_eV": 1.5, "work_of_separation_J_per_m2": 1.05, "shortest_distance_across_A": 1.93, "interface_dipole_eV": -1.6, "alignment": "straddling (type I), with the lower conduction edge in MnF₂ and the higher valence edge in MnF₂"}, "standard_errors": {}, "definitions": {"valence_offset_eV": "The film's valence edge less the substrate's.", "conduction_offset_eV": "The film's conduction edge less the substrate's.", "work_of_separation_J_per_m2": "The energy to part the interface into two relaxed slabs, with the film still strained.", "shortest_distance_across_A": "The shortest distance between an atom of the substrate and one of the film.", "interface_dipole_eV": "How far joining raises the film's levels against the substrate's, from where a common vacuum level puts them."}, "search": ["the learned potential PET-MAD, with D3's dispersion, relaxed 32 placings, and has a work of separation of 1.04 J/m² for this one", "MnF₂ ends, before relaxing and in one cell of its face, in F, Mn₂F₂ at 1.3 Å, F at 2.7 Å", "MgO ends, before relaxing and in one cell of its face, in MgO, MgO at 2.1 Å", "the potential has no spin, and was given Zn in place of Mn", "in the search, magnetic MnF₂ kept its bulk's structure throughout"], "other_endings": [], "bonding": "shortest distance across 1.93 Å (Mg–F, the film's atom first); contacts within 1.17 times their covalent radii and 0.7 Å of both atoms' shortest: Mg–F 8.9 per nm² at 1.93–2.13 Å, O–Mn 4.4 per nm² at 2.35 Å", "magnetism": ["bulk MnF₂ is antiferromagnetic, with 4.6 µB on Mn, which came lowest from 7 collinear starts in VASP's r²SCAN before it was relaxed, by 15 meV for each magnetic atom; longer and non-collinear orders weren't tried, and the real crystal's may differ", "in our DFT code's spheres, which differ from VASP's, its magnetic atoms nearest the interface have 4.2 µB on Mn, against 4.1 µB on Mn at the bare face; inside the slab they have 4.2 µB on Mn", "MnF₂'s cells are counted as magnetic ones, and its slab's moments needn't cancel", "with spins started as in the bulk, the joined cell has 0.0 µB, and its parts 0.0"], "moments_of_the_structures_atoms_bohr_magnetons": [-0.08, 4.18, -4.19, 0.03, 0.03, -0.02, -0.02, 4.2, -4.2, 0.03, 0.03, -0.03, -0.03, 4.2, -4.2, 0.03, 0.03, -0.03, -0.03, 4.2, -4.2, 0.03, 0.03, -0.02, -0.02, 4.11, -4.18, 0.03, 0.03, -0.03, -0.02, 4.21, -4.2, 0.02, 0.02, -0.04, -0.08, 4.18, -4.19, 0.03, 0.03, -0.02, -0.02, 4.2, -4.2, 0.03, 0.03, -0.03, -0.03, 4.2, -4.2, 0.03, 0.03, -0.03, -0.03, 4.2, -4.2, 0.03, 0.03, -0.02, -0.02, 4.12, -4.21, 0.02, 0.02, -0.03, -0.02, 4.23, -4.18, 0.04, 0.03, -0.04, -0.0, -0.0, -0.0, 0.0, -0.0, 0.0, -0.0, 0.0, -0.0, 0.0, 0.0, 0.0, 0.0, 0.0, 0.0, 0.0, -0.0, 0.0, -0.0, -0.0, -0.0, 0.0, -0.0, 0.0, -0.0, 0.0, -0.0, 0.0, 0.0, 0.0, 0.0, 0.0, 0.0, 0.0, -0.0, 0.0, -0.0, -0.0, -0.0, 0.0, -0.0, 0.0, -0.0, 0.0, -0.0, 0.0, 0.0, 0.0, 0.0, 0.0, -0.0, 0.0, 0.0, -0.03, -0.0, -0.0, -0.0, 0.0, -0.0, 0.0, -0.0, 0.0, -0.0, 0.0, -0.0, 0.0, 0.0, -0.0, 0.0, 0.0, -0.0, 0.03, -0.0, -0.0, -0.0, 0.0, -0.0, 0.0, -0.0, 0.0, -0.0, 0.0, -0.0, 0.0, 0.0, -0.0, 0.0, 0.0, 0.0, 0.03], "structure": {"cell_A": [[6.579, 0.0, 0.0], [0.0, 6.838, 0.0], [0.0, 0.0, 51.84]], "symbols": "F Mn Mn F F F F Mn Mn F F F F Mn Mn F F F F Mn Mn F F F F Mn Mn F F F F Mn Mn F F F F Mn Mn F F F F Mn Mn F F F F Mn Mn F F F F Mn Mn F F F F Mn Mn F F F F Mn Mn F F F Mg O Mg O Mg O Mg O Mg O Mg O Mg O Mg O Mg O Mg O Mg O Mg O Mg O Mg O Mg O Mg O Mg O Mg O Mg O Mg O Mg O Mg O Mg O Mg O Mg O Mg O Mg O Mg O Mg O Mg O Mg O Mg O Mg O Mg O Mg O Mg O Mg O Mg O Mg O Mg O Mg O Mg O Mg O Mg O Mg O", "substrate_atoms": 72, "positions_from_the_learned_potential_A": [[0.0, 0.0, 6.71], [0.0, 3.42, 8.05], [1.64, 0.0, 8.05], [1.64, 2.08, 8.05], [1.64, 4.76, 8.05], [0.0, 0.0, 9.39], [0.0, 3.42, 10.12], [0.0, 0.0, 11.47], [1.64, 3.42, 11.47], [1.64, 5.5, 11.47], [1.64, 1.34, 11.47], [0.0, 3.42, 12.81], [0.0, 0.0, 13.54], [0.0, 3.42, 14.88], [1.64, 0.0, 14.88], [1.64, 2.08, 14.88], [1.64, 4.76, 14.88], [0.0, 0.0, 16.23], [0.0, 3.42, 16.96], [0.0, 0.0, 18.3], [1.64, 3.42, 18.3], [1.64, 5.5, 18.3], [1.64, 1.34, 18.3], [0.0, 3.42, 19.64], [0.0, 0.0, 20.38], [0.0, 3.42, 21.72], [1.64, 0.0, 21.72], [1.64, 2.08, 21.72], [1.64, 4.76, 21.72], [0.0, 0.0, 23.06], [0.0, 3.42, 23.8], [0.0, 0.0, 25.14], [1.64, 3.42, 25.14], [1.64, 5.5, 25.14], [1.64, 1.34, 25.14], [0.0, 3.42, 26.48], [3.29, 0.0, 6.71], [3.29, 3.42, 8.05], [4.93, 0.0, 8.05], [4.93, 2.08, 8.05], [4.93, 4.76, 8.05], [3.29, 0.0, 9.39], [3.29, 3.42, 10.12], [3.29, 0.0, 11.47], [4.93, 3.42, 11.47], [4.93, 5.5, 11.47], [4.93, 1.34, 11.47], [3.29, 3.42, 12.81], [3.29, 0.0, 13.54], [3.29, 3.42, 14.88], [4.93, 0.0, 14.88], [4.93, 2.08, 14.88], [4.93, 4.76, 14.88], [3.29, 0.0, 16.23], [3.29, 3.42, 16.96], [3.29, 0.0, 18.3], [4.93, 3.42, 18.3], [4.93, 5.5, 18.3], [4.93, 1.34, 18.3], [3.29, 3.42, 19.64], [3.29, 0.0, 20.38], [3.29, 3.42, 21.72], [4.93, 0.0, 21.72], [4.93, 2.08, 21.72], [4.93, 4.76, 21.72], [3.29, 0.0, 23.06], [3.29, 3.42, 23.8], [3.29, 0.0, 25.14], [4.93, 3.42, 25.14], [4.93, 5.5, 25.14], [4.93, 1.34, 25.14], [3.29, 3.42, 26.48], [4.94, 6.83, 45.11], [4.28, 4.77, 45.13], [4.28, 4.78, 43.04], [4.94, 6.83, 43.02], [3.63, 2.72, 40.96], [4.28, 4.78, 40.94], [4.29, 4.78, 38.88], [6.26, 4.09, 38.88], [4.95, 6.83, 36.8], [4.29, 4.78, 36.8], [4.29, 4.78, 34.71], [2.31, 5.46, 34.71], [4.94, 6.83, 32.62], [4.28, 4.78, 32.66], [4.29, 4.76, 30.54], [4.94, 6.83, 30.58], [4.94, 6.83, 28.51], [4.31, 4.83, 28.52], [6.26, 4.09, 45.11], [5.6, 2.04, 45.13], [5.6, 2.04, 43.04], [6.26, 4.09, 43.02], [4.94, 6.83, 40.96], [5.6, 2.04, 40.94], [5.6, 2.04, 38.88], [1.0, 1.36, 38.88], [6.26, 4.09, 36.8], [5.6, 2.04, 36.8], [5.6, 2.04, 34.71], [3.63, 2.73, 34.71], [6.26, 4.09, 32.62], [5.6, 2.04, 32.66], [5.59, 2.05, 30.54], [6.26, 4.1, 30.58], [6.27, 4.05, 28.38], [5.57, 1.99, 28.52], [2.31, 5.46, 45.11], [1.65, 3.41, 45.13], [1.65, 3.41, 43.04], [2.31, 5.46, 43.02], [1.0, 1.36, 40.96], [1.65, 3.41, 40.94], [1.66, 3.41, 38.88], [3.63, 2.73, 38.88], [2.31, 5.46, 36.8], [1.66, 3.41, 36.8], [1.66, 3.41, 34.71], [6.26, 4.09, 34.71], [2.31, 5.47, 32.62], [1.65, 3.41, 32.66], [1.65, 3.41, 30.56], [2.31, 5.48, 30.57], [2.32, 5.42, 28.48], [1.65, 3.41, 28.59], [3.63, 2.72, 45.11], [2.97, 0.67, 45.13], [2.97, 0.67, 43.04], [3.63, 2.72, 43.02], [2.31, 5.46, 40.96], [2.97, 0.67, 40.94], [2.97, 0.67, 38.88], [4.95, 6.83, 38.88], [3.63, 2.73, 36.8], [2.97, 0.67, 36.8], [2.97, 0.67, 34.71], [1.0, 1.36, 34.71], [3.63, 2.72, 32.62], [2.97, 0.67, 32.66], [2.97, 0.68, 30.52], [3.62, 2.71, 30.58], [3.61, 2.76, 28.38], [2.96, 0.64, 28.37], [0.99, 1.36, 45.11], [0.34, 6.14, 45.13], [0.34, 6.14, 43.04], [0.99, 1.36, 43.02], [6.26, 4.09, 40.96], [0.34, 6.14, 40.94], [0.34, 6.14, 38.88], [2.31, 5.46, 38.88], [1.0, 1.36, 36.8], [0.34, 6.14, 36.8], [0.34, 6.14, 34.71], [4.95, 6.83, 34.71], [1.0, 1.35, 32.62], [0.34, 6.14, 32.66], [0.33, 6.13, 30.52], [1.0, 1.33, 30.57], [0.98, 1.39, 28.48], [0.35, 6.17, 28.38]], "relaxed_positions_A": [[0.0, 0.0, 6.71], [0.0, 3.42, 8.05], [1.64, 0.0, 8.05], [1.64, 2.08, 8.05], [1.64, 4.76, 8.05], [0.0, 0.0, 9.39], [0.0, 3.42, 10.12], [0.0, 0.0, 11.47], [1.64, 3.42, 11.47], [1.64, 5.5, 11.47], [1.64, 1.34, 11.47], [0.0, 3.42, 12.81], [0.0, 0.0, 13.54], [0.0, 3.42, 14.88], [1.64, 0.0, 14.88], [1.64, 2.08, 14.88], [1.64, 4.76, 14.88], [0.0, 0.0, 16.23], [0.0, 3.42, 16.96], [0.0, 0.0, 18.3], [1.64, 3.42, 18.3], [1.64, 5.5, 18.3], [1.64, 1.34, 18.3], [0.0, 3.42, 19.64], [0.0, 0.0, 20.38], [0.04, 3.46, 21.65], [1.65, -0.01, 21.72], [1.62, 2.05, 21.57], [1.68, 4.77, 21.55], [0.12, -0.31, 23.17], [0.24, 3.28, 23.66], [-0.02, -0.46, 25.32], [1.66, 3.38, 25.3], [2.03, 5.5, 25.59], [1.28, 1.26, 25.59], [-0.21, 4.12, 25.87], [3.29, 0.0, 6.71], [3.29, 3.42, 8.05], [4.93, 0.0, 8.05], [4.93, 2.08, 8.05], [4.93, 4.76, 8.05], [3.29, 0.0, 9.39], [3.29, 3.42, 10.12], [3.29, 0.0, 11.47], [4.93, 3.42, 11.47], [4.93, 5.5, 11.47], [4.93, 1.34, 11.47], [3.29, 3.42, 12.81], [3.29, 0.0, 13.54], [3.29, 3.42, 14.88], [4.93, 0.0, 14.88], [4.93, 2.08, 14.88], [4.93, 4.76, 14.88], [3.29, 0.0, 16.23], [3.29, 3.42, 16.96], [3.29, 0.0, 18.3], [4.93, 3.42, 18.3], [4.93, 5.5, 18.3], [4.93, 1.34, 18.3], [3.29, 3.42, 19.64], [3.29, 0.0, 20.38], [3.26, 3.36, 21.66], [4.94, -0.01, 21.9], [4.97, 2.07, 21.87], [4.91, 4.75, 21.84], [3.19, 0.26, 23.17], [3.07, 3.53, 23.67], [3.33, 0.39, 25.31], [4.95, 3.37, 24.55], [4.66, 5.57, 24.93], [5.24, 1.21, 24.88], [3.52, 2.62, 25.86], [4.94, 6.78, 44.42], [4.28, 4.73, 44.44], [4.28, 4.74, 42.35], [4.94, 6.78, 42.33], [3.63, 2.68, 40.27], [4.29, 4.73, 40.25], [4.29, 4.73, 38.18], [6.26, 4.05, 38.18], [4.95, 6.79, 36.1], [4.29, 4.73, 36.1], [4.29, 4.73, 34.02], [2.31, 5.42, 34.02], [4.95, 6.79, 31.95], [4.28, 4.73, 31.94], [4.27, 4.73, 29.87], [4.94, 6.79, 29.89], [4.94, 6.78, 27.89], [4.28, 4.75, 27.85], [6.26, 4.05, 44.42], [5.6, 2.0, 44.44], [5.6, 2.0, 42.35], [6.26, 4.05, 42.33], [4.94, 6.78, 40.27], [5.6, 2.0, 40.25], [5.6, 2.0, 38.18], [1.0, 1.32, 38.18], [6.26, 4.05, 36.1], [5.6, 2.0, 36.1], [5.6, 2.0, 34.02], [3.63, 2.68, 34.02], [6.26, 4.06, 31.94], [5.61, 2.0, 31.94], [5.62, 2.0, 29.86], [6.28, 4.07, 29.86], [6.21, 4.03, 27.8], [5.61, 1.99, 27.84], [2.31, 5.42, 44.42], [1.65, 3.36, 44.44], [1.65, 3.37, 42.35], [2.31, 5.42, 42.33], [1.0, 1.31, 40.27], [1.65, 3.37, 40.25], [1.66, 3.37, 38.18], [3.63, 2.68, 38.18], [2.31, 5.42, 36.1], [1.66, 3.37, 36.1], [1.66, 3.37, 34.02], [6.26, 4.05, 34.02], [2.31, 5.42, 31.94], [1.66, 3.37, 31.93], [1.66, 3.37, 29.83], [2.29, 5.43, 29.83], [2.33, 5.4, 27.7], [1.65, 3.37, 27.7], [3.63, 2.68, 44.42], [2.97, 0.63, 44.44], [2.97, 0.63, 42.35], [3.63, 2.68, 42.33], [2.31, 5.42, 40.27], [2.97, 0.63, 40.25], [2.97, 0.63, 38.18], [4.95, 6.79, 38.18], [3.63, 2.68, 36.1], [2.97, 0.63, 36.1], [2.97, 0.63, 34.02], [1.0, 1.32, 34.02], [3.63, 2.68, 31.94], [2.97, 0.63, 31.94], [2.96, 0.62, 29.85], [3.61, 2.67, 29.86], [3.68, 2.71, 27.79], [3.02, 0.57, 27.64], [0.99, 1.31, 44.42], [0.34, 6.1, 44.44], [0.34, 6.1, 42.35], [0.99, 1.31, 42.33], [6.26, 4.05, 40.27], [0.34, 6.1, 40.25], [0.34, 6.1, 38.18], [2.31, 5.42, 38.18], [1.0, 1.32, 36.1], [0.34, 6.1, 36.1], [0.34, 6.1, 34.02], [4.95, 6.79, 34.02], [1.0, 1.32, 31.94], [0.34, 6.11, 31.94], [0.35, 6.11, 29.85], [1.02, 1.31, 29.83], [0.98, 1.34, 27.7], [0.29, 6.18, 27.64]], "largest_force_eV_per_A": 0.056}, "run_times": ["structure search with the learned potential PET-MAD and D3 (162 atoms): 200 s on 16 vCPUs (Intel Xeon).", "r²SCAN+rVV10 potentials and edges of a bulk crystal in our DFT code, 2 runs (2 to 6 atoms): 6 s each on 16 vCPUs (AMD EPYC, Intel Xeon).", "HSE06 band edges of a bulk crystal in our DFT code, 2 runs (2 to 6 atoms): 4 to 20 s each on 16 vCPUs (AMD EPYC, Intel Xeon).", "r²SCAN+rVV10 relaxation of a slab in our DFT code, 4 runs (72 to 162 atoms): 81 to 2,409 s each on 16 vCPUs (AMD EPYC, Intel Xeon).", "r²SCAN+rVV10 single point of a slab in our DFT code, 3 runs (72 to 162 atoms): 28 to 648 s each on 16 vCPUs (AMD EPYC, Intel Xeon)."]}